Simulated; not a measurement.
{"formula": "La4MnSe7", "space_group": "Cm", "property": "surface energy and band edges", "of": {"face": "(3 1 -1)", "terminations": ["Se, with La at 0.13 Å and Se at 0.47 Å beneath it as cut", "Se, with La at 0.13 Å and Se at 0.53 Å beneath it as cut"]}, "method": {"name": "r²SCAN+rVV10 on a slab", "program": "dft"}, "notes": ["The cut breaks 9.1 La–Se (2.94 to 3.17 Å) and 1.8 Mn–Se (2.79 to 2.82 Å) bonds per nm², for the two new faces together.", "The slab's two sides differ, so its energy and stress are their means, and any pair of numbers is in the order of the terminations.", "The slab is bare and stoichiometric. A learned potential (PET-OMat) chose its cut and starting positions, from which r²SCAN+rVV10 relaxed it, with its middle held.", "The remaining notes are on the crystal's structure and ground state.", "Without a U, the gap in r²SCAN+rVV10 of a compound with moments on an open d shell can be several times too narrow.", "r²SCAN+rVV10 can choose the wrong magnetic order, or give one to a crystal that really has none."], "caution": "Some of these results are doubtful; see the notes after them.", "structure": {"cell": {"a": 13.618, "b": 4.175, "c": 12.253, "beta": 105.72}, "sites": [["La", "2a", 0, 0, 0], ["La", "2a", 0.1083, 0, 0.4507], ["La", "2a", 0.3104, 0, 0.2194], ["La", "2a", 0.6934, 0, 0.8046], ["Mn", "2a", 0.8775, 0, 0.5823], ["Se", "2a", 0.0307, 0, 0.7725], ["Se", "2a", 0.2762, 0, 0.6614], ["Se", "2a", 0.3365, 0, 0.962], ["Se", "2a", 0.4762, 0, 0.5039], ["Se", "2a", 0.6614, 0, 0.0636], ["Se", "2a", 0.7394, 0, 0.3757], ["Se", "2a", 0.9646, 0, 0.2251]], "relaxed_in": "r²SCAN+rVV10", "starting_structure": "a guess, made by putting other elements into another crystal's structure, and relaxing or resizing it with learned potentials", "slab": {"atoms": 144, "thickness_A": 18.4, "surface_cell": {"a": 9.25, "b": 23.68, "gamma": 86.9}}}, "values": {"mean_surface_energy_J_per_m2": null, "ionisation_energy_eV": null, "electron_affinity_eV": null}, "ground_state": {"method": "r²SCAN+rVV10", "program": "dft", "energy_above_hull_meV_per_atom": 69, "magnetic_order": "antiferromagnetic"}, "notes_on_the_results": {"notes": ["More than 3.5 Å below the face, neighbouring atoms move 0.5 Å against each other as the slab relaxes, so it may no longer be a piece of this crystal. So its figures are unreliable, and none is given as a value."], "on_the_method": {"known_error": "None applies, since it gives no value."}}, "run_times": {"this_property": ["The learned potential PET-OMat, first guess at the structure, which DFT may not use (24 atoms): 11 s on 4 vCPUs (AMD EPYC).", "The learned potential PET-OMat, screening and relaxations of candidate slabs, 6 runs: from 12 s (at most 96 atoms) to 4.5 min (at most 96 atoms, 13 faces) on 16 vCPUs (Intel Xeon), summing to 11 min.", "r²SCAN+rVV10 single point, 17 runs (spin-polarised): from 13 s (24 atoms, 21 k-points) to 22 min (96 atoms, 9 k-points, cell with vacuum) on 16 vCPUs, summing to 78 min.", "r²SCAN+rVV10 single point, 7 runs (spin-polarised): from 3.9 min (24 atoms, 396 k-points) to 80 min (144 atoms, 18 k-points, cell with vacuum) on 32 vCPUs (Intel Xeon), summing to 2.5 h.", "r²SCAN+rVV10 relaxation in a fixed cell, 2 runs (2 k-points, spin-polarised, cell with vacuum): 4.5 min (120 atoms, 6 steps) and 9.0 min (192 atoms, 7 steps) on 32 vCPUs (Intel Xeon).", "r²SCAN+rVV10 relaxation in a fixed cell, 2 runs (2 k-points, spin-polarised, cell with vacuum): 5.8 min (96 atoms, 8 steps) and 17 min (144 atoms, 6 steps) on 16 vCPUs (Intel Xeon).", "r²SCAN+rVV10 single point with band energies (192 atoms, 2 k-points, bands at 10 k-points, spin-polarised, cell with vacuum): 51 min on 32 vCPUs (Intel Xeon).", "r²SCAN+rVV10 single point with band energies, 2 runs (spin-polarised): 28 s (24 atoms, 12 k-points, bands at 1 k-point) and 27 min (144 atoms, 3 k-points, bands at 10 k-points, cell with vacuum) on 16 vCPUs (Intel Xeon).", "HSE06 single point with band energies (24 atoms, 12 k-points, bands at 3 k-points, spin-polarised): 88 s on 32 vCPUs (Intel Xeon).", "PBEsol+U single point (24 atoms, 4 k-points, spin-polarised): 16 s on 4 vCPUs (AMD EPYC).", "HSE06 single point (24 atoms, 12 k-points, spin-polarised): 49 s on 32 vCPUs (AMD EPYC).", "Together these used 154 vCPU-hours.", "These runs were for 7 cuts of its faces together."]}}